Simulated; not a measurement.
{"material": "R-3 MgTiO₃(0001) on R-3m Sb₂Te₂Se(0001)", "family": "junctions of semiconductors and insulators", "design": {"substrate": "Sb2Te2Se", "film": "MgTiO3", "fit": 1}, "method": "One abrupt interface between two stoichiometric slabs in vacuum, at 0 K, with the film strained to the substrate. Indices are on the axes of each space group's standard setting. Each crystal was relaxed beforehand in r²SCAN+rVV10 in VASP. The learned potential PET-MAD ranked its faces and endings, and with D3 chose the arrangement, and but for magnetic metals and some other magnets set the film's thinning and inner displacements and each slab's far face, which DFT holds as they are. r²SCAN+rVV10 in our DFT code (PAW, 480 eV, dipole correction) relaxed up to 6 Å on each side of the interface, and the same atoms of each slab alone, for up to three pairs of endings. The values are those of the pair with the highest work of separation less the cost of its two cuts, which is the potential's less what the bare slabs gain in DFT. Band edges are those of the unstrained bulk crystals in HSE06, plus any spin–orbit shift, lined up by the atoms' potentials in each slab's middle, and followed to the interface along any field there. The spin–orbit shifts of Sb₂Te₂Se are HSE06's own, on that build. They're how far the whole zone's edges move, against the mean potential, when the coupling is turned on.", "check_against_measurements": {"summary": "The valence offsets were compared with published measurements on 103 pairs, whatever face was measured, and the conduction offsets on 40, many of them derived from measured gaps. They were 0.91 and 0.93 eV off (root mean square). Half of the valence offsets were within 0.38 eV, but 19 missed by over 1 eV, and the worst by 3.9 eV. Sorted afterwards, those with a face that is said to be made neutral by a partly filled plane, or with a warning of a field, did no better than predicting no change, and those with a gap of over 6 eV were about 1.2 eV off. The work and the dipole are unchecked. About a fifth of the library was added after this comparison: most of its magnets, ordered alloys and semimetals, every crystal of over 24 atoms, and those with Pr, Nd or a noble gas.", "properties": {"valence offset": {"bar": "missed, with a mean error in a change of 0.92 eV, against a bar of 0.35 and 1.76 for predicting no change", "least_change_taken_as_resolved": "0.95 eV"}, "conduction offset": {"bar": "missed, with a mean error in a change of 0.70 eV, against a bar of 0.35 and 1.42 for predicting no change", "least_change_taken_as_resolved": "0.95 eV"}}}, "known_limit": "Our DFT code often warns that a k-mesh, which is shifted off Γ, lacks the crystal's symmetry. For 107 bulk crystals with that warning, the HSE06 gaps were within 0.1 eV of VASP's. Its effect on the slabs is untested.", "warnings": ["Nothing tests how far the two crystals would react in time, or whether this interface could be grown. Other faces, endings or oxygen contents can give very different values."], "caution": "Some of these results are doubtful; see the notes after them.", "substrate": {"formula": "Sb2Te2Se", "space_group": "R-3m", "lattice_lengths_A": [4.199, 4.199, 30.421], "face": "(0001)", "cells_in_the_ending": 1, "outer_planes_before_relaxing": "Te, Sb at 1.7 Å", "on_the_relaxed_bare_face": "each element's outermost atom lies at a depth of 0.0 Å for Te, 1.7 Å for Sb and 3.5 Å for Se", "hse06_gap_eV": null, "r2scan_rvv10_gap_without_spin_orbit_coupling_eV": 0.17, "spin_orbit_coupling_included": true, "bare_ionisation_energy_eV": null, "bare_electron_affinity_eV": null}, "film": {"formula": "MgTiO3", "space_group": "R-3", "lattice_lengths_A": [5.045, 5.045, 13.805], "face": "(0001)", "cells_in_the_ending": 1, "outer_planes_before_relaxing": "Mg, O₃ at 0.9 Å, Ti at 1.7 Å, Ti at 2.3 Å", "on_the_relaxed_bare_face": "each element's outermost atom lies at a depth of 0.0 Å for Mg, 0.5 Å for O and 1.3 Å for Ti", "note": "The lattice lengths are the unstrained crystal's, and the bare levels the strained film's.", "hse06_gap_eV": 5.26, "r2scan_rvv10_gap_without_spin_orbit_coupling_eV": 4.02, "spin_orbit_coupling_included": false, "bare_ionisation_energy_eV": 5.74, "bare_electron_affinity_eV": 0.48}, "fit": "3 cells of MgTiO₃(0001) on 4 of Sb₂Te₂Se(0001), with [1-100] along [1-210], in 61.1 Å² and 180 atoms; the film is strained by −3.9% and −3.9% in the plane and +3.0% along its normal", "values": {"valence_offset_eV": null, "conduction_offset_eV": null, "work_of_separation_J_per_m2": 0.41, "shortest_distance_across_A": 3.05, "interface_dipole_eV": -0.15, "alignment": null}, "standard_errors": {}, "definitions": {"valence_offset_eV": "The film's valence edge less the substrate's.", "conduction_offset_eV": "The film's conduction edge less the substrate's.", "work_of_separation_J_per_m2": "The energy to part the interface into two relaxed slabs, with the film still strained.", "shortest_distance_across_A": "The shortest distance between an atom of the substrate and one of the film.", "interface_dipole_eV": "How far joining raises the film's levels against the substrate's, from where a common vacuum level puts them."}, "search": ["the learned potential PET-MAD, with D3's dispersion, relaxed 32 placings, and has a work of separation of 0.58 J/m² for this one", "Sb₂Te₂Se ends, before relaxing and in one cell of its face, in Te, Sb at 1.7 Å", "MgTiO₃ ends, before relaxing and in one cell of its face, in Mg, O₃ at 0.9 Å, Ti at 1.7 Å, Ti at 2.3 Å"], "other_endings": [], "bonding": "shortest distance across 3.05 Å (Mg–Te, the film's atom first); contacts within 1.17 times their covalent radii and 0.7 Å of both atoms' shortest: Mg–Te 4.9 per nm² at 3.05–3.06 Å", "structure": {"cell_A": [[8.398, 0.0, 0.0], [-4.199, 7.273, 0.0], [0.0, 0.0, 61.44]], "symbols": "Te Sb Se Sb Te Te Sb Se Sb Te Te Sb Se Sb Te Te Sb Se Sb Te Te Sb Se Sb Te Te Sb Se Sb Te Te Sb Se Sb Te Te Sb Se Sb Te Te Sb Se Sb Te Te Sb Se Sb Te Te Sb Se Sb Te Te Sb Se Sb Te Mg O O O Ti Ti O O O Mg Mg O O O Ti Ti O O O Mg Mg O O O Ti Ti O O O Mg Mg O O O Ti Ti O O O Mg Mg O O O Ti Ti O O O Mg Mg O O O Ti Ti O O O Mg Mg O O O Ti Ti O O O Mg Mg O O O Ti Ti O O O Mg Mg O O O Ti Ti O O O Mg Mg O O O Ti Ti O O O Mg Mg O O O Ti Ti O O O Mg Mg O O O Ti Ti O O O Mg", "substrate_atoms": 60, "positions_from_the_learned_potential_A": [[2.1, 3.64, 6.9], [2.1, 1.21, 8.62], [0.01, 2.43, 10.42], [2.1, 3.64, 12.21], [2.1, 1.21, 13.95], [-0.0, 2.42, 17.06], [0.0, 0.0, 18.79], [2.1, 1.21, 20.57], [-0.0, 2.42, 22.35], [0.0, 0.0, 24.09], [2.1, 1.21, 27.2], [0.0, 2.42, 28.93], [8.35, 0.03, 30.76], [2.09, 1.21, 32.54], [0.01, 2.41, 34.22], [0.0, 7.27, 6.9], [0.0, 4.85, 8.62], [-2.09, 6.06, 10.42], [-0.0, 7.27, 12.21], [0.0, 4.85, 13.95], [-2.1, 6.06, 17.06], [-2.1, 3.64, 18.79], [-0.0, 4.85, 20.57], [-2.1, 6.06, 22.35], [-2.1, 3.64, 24.09], [-0.0, 4.85, 27.2], [-2.1, 6.06, 28.93], [-2.1, 3.64, 30.74], [-0.03, 4.96, 32.51], [-2.1, 6.08, 34.22], [-2.09, 3.64, 6.9], [6.3, 1.21, 8.62], [4.2, 2.43, 10.42], [6.3, 3.64, 12.21], [6.3, 1.21, 13.95], [4.2, 2.42, 17.06], [4.2, 0.0, 18.79], [6.3, 1.21, 20.57], [4.2, 2.42, 22.35], [4.2, 0.0, 24.09], [6.3, 1.21, 27.2], [4.2, 2.42, 28.93], [-0.01, 7.22, 30.76], [6.4, 1.17, 32.5], [4.18, 2.42, 34.23], [-4.19, 7.27, 6.9], [4.2, 4.85, 8.62], [2.11, 6.06, 10.42], [4.2, 7.27, 12.21], [4.2, 4.85, 13.95], [2.1, 6.06, 17.06], [2.1, 3.64, 18.79], [4.2, 4.85, 20.57], [2.1, 6.06, 22.35], [2.1, 3.64, 24.09], [4.2, 4.85, 27.2], [2.1, 6.06, 28.93], [2.14, 3.66, 30.76], [4.11, 4.78, 32.51], [2.1, 6.06, 34.29], [3.49, 3.64, 54.54], [0.82, 2.16, 54.05], [-0.65, 4.27, 54.05], [1.91, 4.49, 54.05], [2.09, 1.21, 53.15], [0.69, 3.64, 52.67], [2.03, 2.72, 51.77], [3.43, 0.51, 51.77], [0.82, 0.41, 51.77], [7.69, 1.22, 50.77], [2.09, 1.22, 50.29], [-0.63, 4.58, 49.3], [2.17, 4.32, 49.3], [0.54, 2.02, 49.3], [0.69, 3.64, 48.45], [7.69, 1.21, 47.87], [0.62, 5.12, 47.01], [2.02, 2.96, 47.01], [-0.55, 2.83, 47.01], [2.09, 1.21, 46.05], [0.69, 3.64, 45.53], [-2.03, 7.0, 44.56], [0.77, 1.89, 44.56], [3.34, 2.02, 44.57], [3.49, 3.64, 43.71], [2.09, 1.21, 43.13], [3.42, 0.27, 42.27], [0.62, 0.54, 42.27], [2.25, 2.83, 42.27], [0.7, 3.64, 41.27], [3.49, 3.64, 40.77], [0.77, 2.14, 39.81], [-0.64, 4.33, 39.83], [1.96, 4.46, 39.81], [2.09, 1.21, 38.88], [0.69, 3.65, 38.41], [1.98, 2.71, 37.53], [3.45, 0.57, 37.52], [0.86, 0.36, 37.53], [-0.69, 1.22, 36.89], [-0.71, 6.06, 54.54], [5.02, 4.58, 54.05], [3.55, 6.69, 54.05], [-2.29, 6.91, 54.05], [6.29, 3.64, 53.15], [4.89, 6.06, 52.67], [-2.17, 5.15, 51.77], [-0.77, 2.94, 51.77], [5.02, 2.83, 51.77], [3.49, 3.64, 50.77], [6.29, 3.64, 50.29], [3.57, 7.0, 49.3], [-2.03, 6.74, 49.3], [4.74, 4.45, 49.3], [4.89, 6.06, 48.45], [3.49, 3.64, 47.87], [0.62, 0.27, 47.01], [-2.18, 5.39, 47.01], [3.65, 5.26, 47.01], [6.29, 3.64, 46.05], [4.89, 6.06, 45.53], [6.37, 2.16, 44.56], [4.97, 4.32, 44.56], [-0.86, 4.45, 44.57], [-0.71, 6.06, 43.71], [6.29, 3.64, 43.13], [-0.78, 2.7, 42.27], [4.82, 2.96, 42.27], [-1.95, 5.26, 42.27], [4.89, 6.06, 41.27], [-0.71, 6.07, 40.77], [4.96, 4.57, 39.83], [3.55, 6.75, 39.81], [-2.24, 6.88, 39.81], [6.3, 3.64, 38.92], [4.89, 6.06, 38.41], [-2.19, 5.13, 37.58], [-0.77, 2.97, 37.58], [5.05, 2.82, 37.58], [3.49, 3.62, 36.89], [7.69, 1.21, 54.54], [0.82, 7.01, 54.05], [3.55, 1.84, 54.05], [6.11, 2.06, 54.05], [2.09, 6.06, 53.15], [4.89, 1.21, 52.67], [6.23, 0.3, 51.77], [3.43, 5.36, 51.77], [0.82, 5.26, 51.77], [-0.71, 6.06, 50.77], [2.09, 6.06, 50.29], [3.57, 2.16, 49.3], [6.37, 1.89, 49.3], [0.54, 6.87, 49.3], [4.89, 1.21, 48.45], [-0.71, 6.06, 47.87], [4.82, 2.7, 47.01], [6.22, 0.54, 47.01], [3.65, 0.41, 47.01], [2.09, 6.06, 46.05], [4.89, 1.22, 45.53], [2.17, 4.58, 44.56], [0.77, 6.74, 44.56], [3.34, 6.87, 44.57], [7.69, 1.21, 43.71], [2.09, 6.06, 43.13], [3.42, 5.12, 42.27], [0.62, 5.39, 42.27], [6.45, 0.41, 42.27], [4.89, 1.21, 41.27], [7.7, 1.21, 40.78], [0.77, 6.98, 39.81], [3.55, 1.9, 39.81], [6.16, 2.02, 39.83], [2.1, 6.07, 38.88], [4.9, 1.22, 38.41], [6.2, 0.29, 37.53], [3.44, 5.39, 37.53], [0.84, 5.23, 37.53], [-0.72, 6.07, 36.88]], "relaxed_positions_A": [[2.1, 3.64, 6.9], [2.1, 1.21, 8.62], [0.01, 2.43, 10.42], [2.1, 3.64, 12.21], [2.1, 1.21, 13.95], [0.0, 2.42, 17.06], [0.0, 0.0, 18.79], [2.1, 1.21, 20.57], [0.0, 2.42, 22.35], [0.0, 0.0, 24.09], [2.1, 1.21, 27.2], [0.0, 2.42, 28.93], [8.36, 0.01, 30.72], [2.11, 1.22, 32.55], [0.01, 2.44, 34.24], [0.0, 7.27, 6.9], [0.0, 4.85, 8.62], [-2.09, 6.06, 10.42], [0.0, 7.27, 12.21], [0.0, 4.85, 13.95], [-2.1, 6.06, 17.06], [-2.1, 3.64, 18.79], [0.0, 4.85, 20.57], [-2.1, 6.06, 22.35], [-2.1, 3.64, 24.09], [0.0, 4.85, 27.2], [-2.1, 6.06, 28.93], [-2.1, 3.64, 30.72], [-0.01, 4.94, 32.5], [-2.13, 6.08, 34.24], [-2.09, 3.64, 6.9], [6.3, 1.21, 8.62], [4.2, 2.43, 10.42], [6.3, 3.64, 12.21], [6.3, 1.21, 13.95], [4.2, 2.42, 17.06], [4.2, 0.0, 18.79], [6.3, 1.21, 20.57], [4.2, 2.42, 22.35], [4.2, 0.0, 24.09], [6.3, 1.21, 27.2], [4.2, 2.42, 28.93], [-0.0, 7.24, 30.73], [6.41, 1.16, 32.5], [4.19, 2.4, 34.24], [-4.19, 7.27, 6.9], [4.2, 4.85, 8.62], [2.11, 6.06, 10.42], [4.2, 7.27, 12.21], [4.2, 4.85, 13.95], [2.1, 6.06, 17.06], [2.1, 3.64, 18.79], [4.2, 4.85, 20.57], [2.1, 6.06, 22.35], [2.1, 3.64, 24.09], [4.2, 4.85, 27.2], [2.1, 6.06, 28.93], [2.12, 3.66, 30.73], [4.14, 4.78, 32.5], [2.09, 6.07, 34.31], [3.49, 3.64, 54.47], [0.82, 2.16, 53.97], [-0.65, 4.27, 53.98], [1.91, 4.48, 53.98], [2.09, 1.21, 53.08], [0.69, 3.64, 52.6], [2.03, 2.72, 51.7], [3.43, 0.51, 51.7], [0.82, 0.41, 51.7], [7.69, 1.21, 50.7], [2.09, 1.21, 50.22], [-0.63, 4.58, 49.23], [2.17, 4.32, 49.23], [0.54, 2.02, 49.23], [0.7, 3.64, 48.38], [7.69, 1.21, 47.79], [0.62, 5.12, 46.94], [2.02, 2.96, 46.94], [-0.55, 2.83, 46.94], [2.09, 1.21, 45.98], [0.7, 3.64, 45.46], [-2.03, 7.0, 44.49], [0.77, 1.89, 44.49], [3.34, 2.02, 44.5], [3.49, 3.64, 43.64], [2.09, 1.21, 43.06], [3.42, 0.27, 42.2], [0.62, 0.54, 42.2], [2.25, 2.83, 42.2], [0.69, 3.64, 41.23], [3.49, 3.64, 40.73], [0.76, 2.13, 39.73], [-0.64, 4.34, 39.75], [1.97, 4.45, 39.72], [2.09, 1.21, 38.82], [0.69, 3.64, 38.35], [1.95, 2.69, 37.44], [3.45, 0.6, 37.44], [0.89, 0.35, 37.44], [-0.69, 1.21, 36.95], [-0.71, 6.06, 54.47], [5.02, 4.58, 53.97], [3.55, 6.69, 53.98], [-2.29, 6.91, 53.98], [6.29, 3.64, 53.08], [4.89, 6.06, 52.6], [-2.16, 5.15, 51.7], [-0.77, 2.94, 51.7], [5.02, 2.83, 51.7], [3.49, 3.64, 50.7], [6.29, 3.64, 50.22], [3.57, 7.0, 49.23], [-2.03, 6.74, 49.23], [4.74, 4.45, 49.23], [4.89, 6.06, 48.38], [3.49, 3.64, 47.79], [0.62, 0.27, 46.94], [-2.18, 5.39, 46.94], [3.65, 5.26, 46.94], [6.29, 3.64, 45.98], [4.89, 6.06, 45.46], [6.37, 2.16, 44.49], [4.97, 4.32, 44.49], [-0.86, 4.45, 44.5], [-0.7, 6.06, 43.64], [6.29, 3.64, 43.06], [-0.78, 2.7, 42.2], [4.82, 2.96, 42.2], [-1.95, 5.26, 42.2], [4.89, 6.06, 41.23], [-0.7, 6.07, 40.73], [4.95, 4.56, 39.75], [3.56, 6.76, 39.72], [-2.23, 6.87, 39.73], [6.29, 3.64, 38.85], [4.89, 6.06, 38.35], [-2.22, 5.11, 37.48], [-0.77, 3.0, 37.48], [5.07, 2.8, 37.48], [3.48, 3.63, 36.95], [7.69, 1.21, 54.47], [0.82, 7.01, 53.97], [3.55, 1.84, 53.98], [6.11, 2.06, 53.98], [2.09, 6.06, 53.08], [4.89, 1.21, 52.6], [6.23, 0.3, 51.7], [3.43, 5.36, 51.7], [0.82, 5.26, 51.7], [-0.7, 6.06, 50.7], [2.09, 6.06, 50.22], [3.57, 2.16, 49.23], [6.37, 1.89, 49.23], [0.54, 6.87, 49.23], [4.89, 1.21, 48.38], [-0.7, 6.06, 47.79], [4.82, 2.7, 46.94], [6.22, 0.54, 46.94], [3.65, 0.41, 46.94], [2.09, 6.06, 45.98], [4.89, 1.21, 45.46], [2.17, 4.58, 44.49], [0.77, 6.74, 44.49], [3.34, 6.87, 44.5], [7.69, 1.21, 43.64], [2.09, 6.06, 43.06], [3.42, 5.12, 42.2], [0.62, 5.39, 42.2], [6.45, 0.41, 42.2], [4.89, 1.21, 41.23], [7.7, 1.21, 40.73], [0.76, 6.98, 39.72], [3.56, 1.91, 39.73], [6.17, 2.01, 39.75], [2.1, 6.06, 38.81], [4.9, 1.22, 38.35], [6.17, 0.28, 37.44], [3.44, 5.42, 37.44], [0.87, 5.21, 37.43], [-0.71, 6.08, 36.95]], "largest_force_eV_per_A": 0.018}, "notes_on_the_results": {"warnings": ["Over the whole zone, and with spin–orbit coupling, HSE06 leaves Sb₂Te₂Se next to no gap, so it has no band edges to line up.", "In the slab of MgTiO₃, the elements' potentials have shifted from the bulk's by amounts that differ by 0.41 eV, and their mean places its edges."], "why_null": "Values of hse06_gap_eV, bare_ionisation_energy_eV, bare_electron_affinity_eV, valence_offset_eV, conduction_offset_eV and alignment that aren't known to be sound are left out."}, "run_times": ["structure search with the learned potential PET-MAD and D3 (180 atoms): 272 s on 16 vCPUs (AMD EPYC).", "r²SCAN+rVV10 potentials and edges of a bulk crystal in our DFT code, 2 runs (5 to 10 atoms): 5 to 9 s each on 16 vCPUs (AMD EPYC).", "HSE06 band edges of a bulk crystal in our DFT code, 2 runs (5 to 10 atoms): 7 to 10 s each on 16 vCPUs (AMD EPYC).", "r²SCAN+rVV10 relaxation of a slab in our DFT code (180 atoms): 2,521 s on 16 vCPUs (AMD EPYC).", "r²SCAN+rVV10 single point of a slab in our DFT code, 3 runs (60 to 180 atoms): 48 to 813 s each on 16 vCPUs (AMD EPYC, Intel Xeon).", "r²SCAN+rVV10 relaxation of a slab in our DFT code, 2 runs (60 to 120 atoms): 36 to 60 s each on 16 vCPUs (AMD EPYC).", "HSE06 band edges of Sb₂Te₂Se, at listed points and over the zone, in our DFT code (5 atoms): 17 s on 16 vCPUs (AMD EPYC).", "HSE06 band edges of Sb₂Te₂Se over the zone, without and with spin–orbit coupling, each started from r²SCAN, in our DFT code (5 atoms): 66 s on 16 vCPUs (Intel Xeon).", "HSE06 band edges of MgTiO₃, at listed points and over the zone, in our DFT code (10 atoms): 13 s on 16 vCPUs (AMD EPYC)."]}